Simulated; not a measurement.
{"formula": "Ba4As2O", "space_group": "I4mm", "property": "band gap", "method": {"name": "HSE06, without phonons or spin–orbit coupling, but for the values that name the coupling", "program": "dft", "known_error": "In our tests on 150 semiconductors to which it gave 1 to 4 eV, HSE06 missed the measured gap by 0.3 eV on average, and was up to about 1 eV too narrow in ionic ones."}, "notes": ["In our tests on 16 gaps under 4 eV, HSE06 with the coupling was 0.2 eV narrower than measured on average, and it can be 1 eV narrower in an ionic crystal.", "Coordinates of k are in the reciprocal axes of the conventional cell."], "values": {"band_gap_eV": 1.23, "gap_type": "direct", "valence_top_at": "zone-boundary point k = (0, 0, 1)", "conduction_bottom_at": "zone-boundary point k = (0, 0, 1)", "least_direct_gap_eV": 1.23, "band_gap_with_spin_orbit_eV": 1.14}, "structure": {"cell": {"a": 5.103, "c": 17.462}, "sites": [["Ba", "2a", 0, 0, 0], ["Ba", "2a", 0, 0, 0.354], ["Ba", "4b", 0, 0.5, 0.1724], ["As", "2a", 0, 0, 0.5366], ["As", "2a", 0, 0, 0.8075], ["O", "2a", 0, 0, 0.1531]], "relaxed_in": "r²SCAN+rVV10", "starting_structure": "a guess, made by putting other elements into another crystal's structure, and relaxing or resizing it with learned potentials"}, "ground_state": {"method": "r²SCAN+rVV10", "program": "dft", "energy_above_hull_meV_per_atom": 0, "band_gap_eV": 0.93, "magnetic_order": "none"}, "notes_on_the_results": {"notes": ["The gap with spin–orbit coupling is HSE06's, less the 0.09 eV that the coupling takes from the gap in r²SCAN on this structure."]}, "run_times": {"this_property": ["HSE06 single point with band energies (7 atoms, 64 k-points, bands at 2 k-points): 29 s on 16 vCPUs (AMD EPYC).", "r²SCAN single point, 2 runs (7 atoms): 11 s (75 k-points) and 16 s (200 k-points) on 4 vCPUs (AMD EPYC).", "r²SCAN single point with band energies, 2 runs (7 atoms, 100 k-points): 10 s (bands at 3 k-points) and 24 s (bands at 60 k-points) on 4 vCPUs (AMD EPYC).", "r²SCAN+SOC single point with band energies (7 atoms, 64 k-points, with a search for the band edges over many further k-points): 44 s on 16 vCPUs (Intel Xeon).", "Together these used 24 vCPU-minutes.", "Of these, the runs added for a study of the band edges with spin–orbit coupling (methods run: r²SCAN, r²SCAN+SOC) used 16 vCPU-minutes.", "A calculation may also rest on runs that weren't added for it."]}}